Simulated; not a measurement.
{"property": "nucleation of a metal on a surface: a small cluster, flat against heaped", "metal": "Mn", "atoms": 3, "substrate": "bare MgO(100)", "series": ["Mn clusters on bare MgO(100), by the number of atoms", "Clusters of 3 atoms on bare MgO(100), by the metal", "Clusters of 3 Mn atoms, by the substrate"], "slab": "The slab was cut from the bulk crystal, with 3 planes, of which the lowest is held. Its back is bare and relaxed. Its cell has 96 atoms.", "method": "Plane-wave PAW DFT, with a dipole correction, a 2×2 k-mesh shifted off Γ and 0.03 eV of Gaussian smearing, from which the energies are extrapolated to none. r²SCAN+rVV10 (cutoff 570 eV) chose the structures. PBEsol (510 eV) and rev-vdW-DF2 (510 eV) relaxed those again wherever they give a value, with no wider search. All are on r²SCAN+rVV10's lattice. In the DFT code each final energy had a search for lower electronic states with collinear spins, which doesn't try every magnetic order. There is no spin–orbit, zero-point or thermal term, and no vibrations were calculated. The free atom is in each method's lowest state, which needn't be the real atom's.", "search": "The learned potentials PET-MAD-S v1.6.0 and PET-OMat-S v1.0.0 (with D3) and a third one relaxed 370 random, grown and altered starts, and any that split or came within 4.3 Å of its periodic image was dropped. r²SCAN+rVV10 at 450 eV on a 1×1 k-mesh shifted off Γ began to relax 16 of their low structures, and went on with 4, of which 2 had the full settings. A potential also chose some of the relaxations' steps, but every structure here ends on DFT's own forces (at most 0.06 eV/Å, or 0.08 in the other relaxed methods).", "definitions": "A cluster is heaped if an atom sits on top of others, or stands over 1.2 Å above one and clearly further from the slab, so an upright one counts. Any other is called flat, and can be tilted, puckered or even three-dimensional. Either may be a saddle. One under which a bond of the slab has parted counts apart, as reacted. Reactions, alloying and defects weren't searched for. But for their difference, the energies are of the lower of flat and heaped, and a positive binding is a gain.", "known_errors": "This method missed our own marks against measurements. In r²SCAN+rVV10, dimers' binding on metals had a median error of 47% (0.09 eV; always guessing the measured median gives 34%), too strong in 6 of 14, with the right sign in 10 of 11 changes over 0.1 eV. Lone atoms' binding, nearly all on metals, had a median error of 26% (0.53 eV; always guessing the measured median gives 15%), too strong in 21 of 26, with the right sign in 48 of 62 changes over 0.1 eV. Whether the flat cluster of six is the lower gave the observed wetting in 50 of 59 pairs, and wrongly said 'wets' in 9 and 'does not wet' in 0, while guessing that metals alone are wetted gets 50. No nitride, silica or passivated face was among these. A search of twice the effort from another seed, on 25 random pairs of this sort, ended over 0.1 eV lower for 8 of 129 structures and as much higher for 1 (by at most 1.2 eV, or 11% of that one's binding against free atoms). It found 6 forms that the first hadn't, and missed 3. With a denser mesh (and a metal one layer thicker) or a wider sheet, the binding per atom of 12 clusters of four against free atoms moved by at most 0.09 eV (2%). Heaped less flat moved by at most 0.11 eV (10% of its mean size), but for one case whose new search missed the lowest heap, by 2.0 eV.", "energies_eV": {"heaped less flat, for the whole cluster (positive if flat is lower)": {"r²SCAN+rVV10": 0.22, "PBEsol": -0.44, "rev-vdW-DF2": -0.4}, "binding per atom, against lone adatoms": {"r²SCAN+rVV10": 0.52, "PBEsol": 0.74, "rev-vdW-DF2": 0.59}, "binding of the last atom, against a lone adatom": {"r²SCAN+rVV10": 0.87, "PBEsol": 1.43, "rev-vdW-DF2": 1.19}, "binding per atom, against free atoms": {"r²SCAN+rVV10": 1.5, "PBEsol": 1.79, "rev-vdW-DF2": 1.45}}, "agreement_on_the_sign": {"heaped less flat, for the whole cluster (positive if flat is lower)": "the methods disagree", "binding per atom, against lone adatoms": "all 3 methods agree"}, "structures_in_r²SCAN+rVV10": {"surface_cell_ang": [[11.87, 0.0], [0.0, 11.87]], "flat": {"shape": "planar", "raised_atoms": 0, "distances_between_neighbours_ang": [2.69, 2.69], "each_atom's_nearest_in_the_slab_ang": ["O 2.12", "O 2.13", "O 2.13"], "heights_over_the_clean_slab's_highest_atom_but_H_ang": [2.13, 2.2, 2.2], "largest_move_of_a_slab_atom_but_H_ang": 0.12, "bader_charge_e": -0.02, "atoms'_Hirshfeld_moments_muB": [4.7, 4.9, 4.9], "moment_of_the_cell_muB": 15.0, "highest_filled_and_lowest_empty_level_on_the_mesh_from_the_vacuum_eV": [-3.87, -2.66], "binding_within_the_cluster_lifted_off_and_frozen_eV": 1.75, "binding_of_that_frozen_cluster_to_the_slab_eV": 2.73, "distance_to_its_periodic_image_ang": 9.2, "atoms_from_its_middle_ang": ["Mn -0.96 -0.96 -0.04", "Mn -0.76 1.72 0.02", "Mn 1.72 -0.76 0.02"], "nearest_slab_atoms_ang": ["O -0.99 -0.99 -2.16", "O 2.03 -0.95 -2.08", "O -0.95 2.03 -2.08", "Mg 0.56 0.56 -2.22", "Mg -2.53 0.51 -2.13", "Mg 0.51 -2.53 -2.13", "Mg -2.50 -2.50 -2.21", "Mg 3.54 0.56 -2.20", "Mg 0.56 3.54 -2.20", "Mg 3.52 -2.48 -2.20", "Mg -2.48 3.52 -2.20"]}, "heaped": {"shape": "planar", "raised_atoms": 1, "distances_between_neighbours_ang": [2.54, 2.55, 2.69], "each_atom's_nearest_in_the_slab_ang": ["O 1.96", "O 4.38", "O 1.96"], "heights_over_the_clean_slab's_highest_atom_but_H_ang": [2.05, 4.2, 2.04], "largest_move_of_a_slab_atom_but_H_ang": 0.14, "bader_charge_e": -0.05, "atoms'_Hirshfeld_moments_muB": [4.1, -5.1, 4.0], "moment_of_the_cell_muB": 3.0, "highest_filled_and_lowest_empty_level_on_the_mesh_from_the_vacuum_eV": [-3.12, -2.5], "binding_within_the_cluster_lifted_off_and_frozen_eV": 1.82, "binding_of_that_frozen_cluster_to_the_slab_eV": 2.44, "distance_to_its_periodic_image_ang": 9.2, "atoms_from_its_middle_ang": ["Mn 0.02 -1.35 -0.72", "Mn -0.09 0.01 1.44", "Mn 0.07 1.34 -0.72"], "nearest_slab_atoms_ang": ["O 0.05 1.53 -2.67", "O 0.06 -1.53 -2.67", "Mg 1.66 -0.01 -2.75", "Mg -1.56 0.00 -2.74", "Mg -1.48 -3.03 -2.79", "Mg 1.58 3.03 -2.79", "Mg -1.48 3.03 -2.78", "Mg 1.58 -3.03 -2.79"]}}, "lone_adatom": {"binding_against_the_free_atom_eV": {"r²SCAN+rVV10": 0.98, "PBEsol": 1.05, "rev-vdW-DF2": 0.86}, "in_r²SCAN+rVV10": {"each_atom's_nearest_in_the_slab_ang": ["O 2.03"], "heights_over_the_clean_slab's_highest_atom_but_H_ang": [2.2], "largest_move_of_a_slab_atom_but_H_ang": 0.17, "bader_charge_e": 0.01, "atoms'_Hirshfeld_moments_muB": [4.9], "moment_of_the_cell_muB": 5.0, "highest_filled_and_lowest_empty_level_on_the_mesh_from_the_vacuum_eV": [-3.88, -2.17]}}, "free_atom's_unpaired_electrons": {"r²SCAN+rVV10": 5.0, "PBEsol": 5.0, "rev-vdW-DF2": 5.0, "HSE06+D3(BJ)": 5.0}, "clean_slab_in_r²SCAN+rVV10": {"band_edges_from_the_vacuum_on_a_2x2_mesh_through_Gamma_eV": [-5.46, -1.36]}, "other_runs": "Those of the lone adatom, the clean slab and the other references are in this pair's record of two atoms, and each smaller cluster's in its own.", "run_times": ["relaxations with a learned potential, and not DFT, 3 runs (99 atoms): 1 to 13 s each on one shared H100.", "search for a cluster's structures on the learned potential PET-MAD-S v1.6.0 (99 atoms): 328 s on 8 vCPUs (Intel Xeon).", "search for a cluster's structures on the learned potential PET-OMat-S v1.0.0 (99 atoms): 399 s on 8 vCPUs (Intel Xeon).", "r²SCAN+rVV10 points of a first look at a cluster, in the DFT code, 3 runs (99 atoms): 246 to 357 s each on 8 vCPUs (AMD EPYC, AMD EPYC 9755).", "r²SCAN+rVV10 points of a first look at a cluster (first steps chosen on PET-MAD-S v1.6.0, corrected to them), in the DFT code, 7 runs (99 atoms): 265 to 640 s each on 8 vCPUs (AMD EPYC).", "r²SCAN+rVV10 points of a first look at a cluster (first steps chosen on PET-OMat-S v1.0.0, corrected to them), in the DFT code, 6 runs (99 atoms): 231 to 601 s each on 8 vCPUs (AMD EPYC, AMD EPYC 9755).", "r²SCAN+rVV10 points that relax a cluster (first steps chosen on PET-OMat-S v1.0.0, corrected to them), in the DFT code, 2 runs (99 atoms): 159 to 2,213 s each on 8 vCPUs (AMD EPYC, Intel Xeon).", "r²SCAN+rVV10 points that relax a cluster (first steps chosen on PET-MAD-S v1.6.0, corrected to them), in the DFT code, 2 runs (99 atoms): 391 to 498 s each on 8 vCPUs (AMD EPYC).", "r²SCAN+rVV10 points that relax a cluster, with the search for lower states (first steps chosen on PET-OMat-S v1.0.0, corrected to them), in the DFT code (99 atoms): 1,067 s on 16 vCPUs (Intel Xeon).", "r²SCAN+rVV10 points that relax a cluster, with the search for lower states (first steps chosen on PET-MAD-S v1.6.0, corrected to them), in the DFT code (99 atoms): 1,102 s on 16 vCPUs (AMD EPYC).", "PBEsol points that relax a cluster, with the search for lower states (first steps chosen on PET-OMat-S v1.0.0, corrected to them), in the DFT code (99 atoms): 187 s on 16 vCPUs (AMD EPYC).", "rev-vdW-DF2 points that relax a cluster, with the search for lower states (first steps chosen on PET-OMat-S v1.0.0, corrected to them), in the DFT code (99 atoms): 696 s on 16 vCPUs (Intel Xeon).", "r²SCAN+rVV10 single points of a cluster lifted off its slab, with the search for lower states, in the DFT code, 2 runs (3 atoms): 172 to 313 s each on 8 vCPUs (AMD EPYC, Intel Xeon).", "PBEsol points that relax a cluster, with the search for lower states (first steps chosen on PET-MAD-S v1.6.0, corrected to them), in the DFT code (99 atoms): 688 s on 16 vCPUs (AMD EPYC).", "rev-vdW-DF2 points that relax a cluster, with the search for lower states (first steps chosen on PET-MAD-S v1.6.0, corrected to them), in the DFT code (99 atoms): 455 s on 16 vCPUs (AMD EPYC)."]}